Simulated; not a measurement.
{"material": "P6/mmm LaGa₂(0001) on Pca2₁ ZrO₂(100)", "family": "metals on semiconductors and insulators", "design": {"substrate": "ZrO2 Pca2_1", "film": "LaGa2", "fit": 1}, "method": "One abrupt interface between two stoichiometric slabs in vacuum, at 0 K, with the film strained to the substrate. Indices are on the axes of each space group's standard setting. Each crystal was relaxed beforehand in r²SCAN+rVV10 in VASP. The learned potential PET-MAD ranked its faces and endings, and with D3 chose the arrangement, and but for magnetic metals and some other magnets set the film's thinning and inner displacements and each slab's far face, which DFT holds as they are. r²SCAN+rVV10 in our DFT code (PAW, 480 eV, dipole correction) relaxed up to 6 Å on each side of the interface, and the same atoms of each slab alone, for up to three pairs of endings. The values are those of the pair with the highest work of separation less the cost of its two cuts, which is the potential's less what the bare slabs gain in DFT. Band edges are those of the unstrained bulk crystals in HSE06, plus any spin–orbit shift from r²SCAN in VASP, lined up by the atoms' potentials in each slab's middle, and followed to the interface along any field there.", "check_against_measurements": {"summary": "The barriers were compared with published measurements on 249 pairs, whatever face was measured and with a pair's two barriers related by its measured gap, and were 0.45 eV off for electrons and 0.53 for holes (root mean square), with the largest misses on wide gaps. Their differences between two substrates under one metal beat predicting none, though for electrons only narrowly without the gaps of over 5 eV, but those between two metals on one substrate didn't: they were 0.44 eV off against 0.38, though 70% of those measured at 0.2 eV or more had the right sign. The works were compared with those of 62 pairs, mostly from liquid drops on ceramics or glass and then raised by 28% (the median by which the solid metals' calculated surface energies exceed their liquids' measured surface tensions), and were 0.76 J/m² too high on average, most of all on nitrides, SiC and diamond, and their differences were worse than predicting none (1.04 against 0.54 J/m²). The dipole is unchecked. Where two metals' barriers were calculated to differ by 0.65 eV or more, the measured difference was typically a third of that, so a ranking of metals is the calculation's, and may not hold in real contacts. The 25 electron barriers that were calculated at 0.6 eV or less, with 1.5 eV or more for holes, were 0.5 eV too low on average. About a fifth of the library was added after this comparison: most of its magnets, ordered alloys and semimetals, every crystal of over 24 atoms, and those with Pr, Nd or a noble gas. Eleven electron barriers with those metals, seven of them Cr's, were then 0.77 eV off, or 0.43 without Cr on BN, which was 2.2 eV too low. Three more were stopped unfinished.", "properties": {"electron barrier": {"bar": "missed, with an error in a change of substrate of 0.63 eV, against a bar of 0.40 and 1.31 for predicting no change", "least_change_taken_as_resolved": "0.65 eV"}, "hole barrier": {"bar": "missed, with an error in a change of substrate of 0.80 eV, against a bar of 0.40 and 1.71 for predicting no change", "least_change_taken_as_resolved": "0.8 eV"}}, "failed": {"a barrier's change between two metals on one substrate": "an error of 0.44 eV, against a bar of 0.40 and 0.38 for predicting no change", "work of separation": "an error in a change of 1.04 J/m², against a bar of 0.45 and 0.54 for predicting no change"}}, "known_limit": "Against measurements of liquid metals on crystals with a gap, this method's works of separation did worse than predicting no change. They are those of ideal, clean faces, and can be many times the measured ones, above all on diamond, SiC and nitrides.", "warnings": ["Nothing tests how far the two crystals would react in time, or whether this interface could be grown. Other faces, endings or oxygen contents can give very different values."], "caution": "Some of these results are doubtful; see the notes after them.", "substrate": {"formula": "ZrO2", "space_group": "Pca2_1", "lattice_lengths_A": [5.272, 5.064, 5.085], "face": "(100)", "cells_in_the_ending": 1, "outer_planes_before_relaxing": "O, O at 0.5 Å, Zr at 1.1 Å, Zr at 1.4 Å (the cut goes through a plane of O₂, and leaves it partly filled, with O)", "on_the_relaxed_bare_face": "each element's outermost atom lies at a depth of 0.0 Å for O and 0.9 Å for Zr", "hse06_gap_eV": 5.5, "r2scan_rvv10_gap_without_spin_orbit_coupling_eV": 4.39, "spin_orbit_coupling_included": true, "bare_ionisation_energy_eV": 8.54, "bare_electron_affinity_eV": 3.04}, "film": {"formula": "LaGa2", "space_group": "P6/mmm", "lattice_lengths_A": [4.283, 4.283, 4.457], "face": "(0001)", "cells_in_the_ending": 1, "outer_planes_before_relaxing": "La, Ga₂ at 2.2 Å", "on_the_relaxed_bare_face": "each element's outermost atom lies at a depth of 0.0 Å for La and 2.0 Å for Ga", "note": "The lattice lengths are the unstrained crystal's, and the bare levels the strained film's.", "bare_work_function_eV": 3.42}, "fit": "5 cells of LaGa₂(0001) on 3 of ZrO₂(100), with [1-100] along [011], in 77.3 Å² and 171 atoms; the film is strained by +0.5% and −3.3% in the plane and +1.6% along its normal", "values": {"electron_barrier_eV": 0.83, "hole_barrier_eV": 4.67, "work_of_separation_J_per_m2": 1.84, "shortest_distance_across_A": 2.25, "interface_dipole_eV": -0.45}, "standard_errors": {}, "definitions": {"electron_barrier_eV": "The substrate's conduction edge less the Fermi level.", "hole_barrier_eV": "The Fermi level less the substrate's valence edge.", "work_of_separation_J_per_m2": "The energy to part the interface into two relaxed slabs, with the film still strained.", "shortest_distance_across_A": "The shortest distance between an atom of the substrate and one of the film.", "interface_dipole_eV": "How far joining raises the film's levels against the substrate's, from where a common vacuum level puts them."}, "search": ["the learned potential PET-MAD, with D3's dispersion, relaxed 32 placings of 2 pairs of endings, and has a work of separation of 2.09 J/m² for this one", "ZrO₂ ends, before relaxing and in one cell of its face, in O, O at 0.5 Å, Zr at 1.1 Å, Zr at 1.4 Å (the cut goes through a plane of O₂, and leaves it partly filled, with O)", "LaGa₂ ends, before relaxing and in one cell of its face, in La, Ga₂ at 2.2 Å"], "other_endings": ["in the same DFT with LaGa₂ ending in Ga₂, La at 2.2 Å, which ranks 0.86 J/m² behind: electron barrier 0.87 eV, hole barrier 4.63 eV, dipole +0.52 eV and work of separation 0.96 J/m², with a bare work function of 4.42 eV for LaGa₂ and Ga–O nearest across (its joined cell's furthest atom, of O, moved 2.21 Å; less sure, for a rearranged joined cell)"], "bonding": "shortest distance across 2.25 Å (La–O, the film's atom first); contacts within 1.17 times their covalent radii and 0.7 Å of both atoms' shortest: La–O 10.4 per nm² at 2.25–2.83 Å", "structure": {"cell_A": [[5.064, 5.085, 0.0], [-10.128, 5.085, 0.0], [0.0, 0.0, 44.8]], "symbols": "O O Zr Zr O O O O Zr Zr O O O O Zr Zr O O O O Zr Zr O O O O Zr Zr O O O O Zr Zr O O O O Zr Zr O O O O Zr Zr O O O O Zr Zr O O O O Zr Zr O O O O Zr Zr O O O O Zr Zr O O O O Zr Zr O O O O Zr Zr O O O O Zr Zr O O O O Zr Zr O O O O Zr Zr O O O O Zr Zr O O O O Zr Zr O O O O Zr Zr O O O O Zr Zr O O Ga Ga La Ga Ga La Ga Ga La Ga Ga La Ga Ga La Ga Ga La Ga Ga La Ga Ga La Ga Ga La Ga Ga La Ga Ga La Ga Ga La Ga Ga La Ga Ga La Ga Ga La", "substrate_atoms": 126, "positions_from_the_learned_potential_A": [[-5.04, 3.84, 7.04], [-2.56, 6.23, 7.23], [-3.85, 7.64, 7.99], [-1.23, 5.04, 8.15], [-2.32, 8.57, 8.85], [-4.97, 6.35, 9.11], [-4.95, 8.89, 9.64], [-2.3, 5.95, 9.97], [-1.21, 7.63, 10.59], [-3.87, 5.06, 10.88], [-2.86, 8.4, 11.47], [-0.18, 6.35, 11.89], [-5.25, 3.8, 12.21], [-2.89, 5.79, 12.68], [-3.88, 7.64, 13.22], [-1.18, 5.09, 13.55], [-2.17, 8.34, 14.08], [-4.87, 6.36, 14.61], [-4.87, 8.9, 14.79], [-2.17, 5.79, 15.32], [-1.18, 7.64, 15.86], [-3.88, 5.09, 16.18], [-2.89, 8.34, 16.72], [-0.19, 6.36, 17.24], [-5.26, 3.81, 17.43], [-2.89, 5.79, 17.96], [-3.88, 7.64, 18.49], [-1.18, 5.09, 18.82], [-2.17, 8.34, 19.35], [-4.89, 6.35, 19.87], [-4.88, 8.9, 20.13], [-2.2, 5.84, 20.61], [-1.2, 7.63, 21.12], [-3.87, 5.08, 21.41], [-2.8, 8.49, 22.08], [-0.16, 6.36, 22.48], [-5.23, 3.8, 22.78], [-2.83, 5.93, 23.25], [-3.87, 7.57, 23.76], [-1.17, 5.15, 24.08], [-2.4, 8.61, 24.77], [-5.19, 6.4, 24.94], [-5.04, 8.92, 7.04], [-7.62, 6.23, 7.23], [1.22, 2.55, 7.99], [-6.3, 5.04, 8.15], [2.74, 3.48, 8.85], [0.1, 1.27, 9.11], [0.11, 3.8, 9.64], [-7.36, 5.95, 9.97], [-6.28, 7.63, 10.59], [-8.94, 5.06, 10.88], [2.21, 3.31, 11.47], [-5.24, 6.35, 11.89], [-5.25, 8.89, 12.21], [-7.95, 5.79, 12.68], [1.18, 2.55, 13.22], [-6.24, 5.09, 13.55], [2.89, 3.25, 14.08], [0.19, 1.27, 14.61], [0.19, 3.81, 14.79], [-7.24, 5.79, 15.32], [-6.24, 7.64, 15.86], [-8.95, 5.09, 16.18], [2.17, 3.25, 16.72], [-5.26, 6.36, 17.24], [-5.26, 8.9, 17.43], [-7.95, 5.79, 17.96], [1.18, 2.55, 18.49], [-6.24, 5.09, 18.82], [2.89, 3.25, 19.35], [0.16, 1.27, 19.88], [0.2, 3.81, 20.14], [-7.3, 5.87, 20.61], [-6.28, 7.64, 21.12], [-8.98, 5.12, 21.44], [2.28, 3.41, 22.18], [-5.21, 6.34, 22.4], [-5.22, 8.86, 22.81], [-7.94, 5.98, 23.28], [1.09, 2.54, 23.84], [-6.32, 5.07, 23.9], [2.51, 3.53, 25.01], [-0.12, 1.24, 24.95], [0.03, 3.84, 7.04], [2.51, 6.23, 7.23], [-3.85, 2.55, 7.99], [3.83, 5.04, 8.15], [-2.32, 3.48, 8.85], [0.1, 6.35, 9.11], [-4.95, 3.8, 9.64], [2.77, 5.95, 9.97], [-1.21, 2.54, 10.59], [1.19, 5.06, 10.88], [-2.86, 3.31, 11.47], [-0.18, 1.26, 11.89], [-0.18, 3.8, 12.21], [2.17, 5.79, 12.68], [-3.88, 2.55, 13.22], [3.88, 5.09, 13.55], [-2.17, 3.25, 14.08], [0.19, 6.36, 14.61], [-4.87, 3.81, 14.79], [2.89, 5.79, 15.32], [-1.18, 2.55, 15.86], [1.18, 5.09, 16.18], [-2.89, 3.25, 16.72], [-0.19, 1.27, 17.24], [-0.19, 3.81, 17.43], [2.17, 5.79, 17.96], [-3.88, 2.55, 18.49], [3.88, 5.09, 18.82], [-2.17, 3.25, 19.35], [0.17, 6.35, 19.89], [-4.88, 3.81, 20.11], [2.84, 5.82, 20.64], [-1.2, 2.54, 21.13], [1.16, 5.1, 21.45], [-2.85, 3.3, 22.05], [-0.19, 1.26, 22.44], [-0.21, 3.82, 22.83], [2.17, 5.9, 23.38], [-3.89, 2.53, 23.79], [3.79, 4.94, 24.03], [-2.58, 3.69, 24.78], [-0.05, 6.56, 25.15], [1.92, 2.65, 37.76], [-0.43, 3.35, 37.75], [0.24, 0.98, 35.78], [1.92, 2.67, 33.58], [-0.43, 3.36, 33.58], [0.26, 0.97, 31.39], [1.9, 2.7, 29.02], [-0.45, 3.34, 29.37], [0.2, 0.98, 27.19], [-1.12, 5.71, 37.76], [-3.46, 6.4, 37.75], [-2.79, 4.03, 35.78], [-1.12, 5.72, 33.58], [-3.47, 6.41, 33.58], [-2.82, 4.05, 31.37], [-1.1, 5.68, 28.99], [-3.47, 6.38, 29.23], [-2.74, 3.95, 27.08], [-2.13, 1.64, 37.76], [-4.48, 2.34, 37.75], [1.26, 5.05, 35.78], [-2.13, 1.65, 33.58], [-4.48, 2.34, 33.58], [1.25, 5.06, 31.37], [-2.18, 1.61, 28.99], [-4.5, 2.34, 29.27], [1.18, 4.96, 26.81], [-4.15, 8.76, 37.76], [3.62, 4.37, 37.75], [-5.83, 7.08, 35.78], [-4.16, 8.77, 33.58], [3.62, 4.38, 33.58], [-5.81, 7.07, 31.34], [-4.11, 8.72, 28.9], [3.63, 4.36, 29.34], [-6.02, 7.32, 26.9], [-5.17, 4.69, 37.76], [-7.52, 5.39, 37.75], [-1.78, 8.1, 35.78], [-5.17, 4.7, 33.58], [-7.52, 5.39, 33.58], [-1.78, 8.1, 31.33], [-5.21, 4.72, 28.82], [-7.52, 5.39, 29.27], [-1.63, 7.88, 26.86]], "relaxed_positions_A": [[-5.04, 3.84, 7.04], [-2.56, 6.23, 7.23], [-3.85, 7.64, 7.99], [-1.23, 5.04, 8.15], [-2.32, 8.57, 8.85], [-4.97, 6.35, 9.11], [-4.95, 8.89, 9.64], [-2.3, 5.95, 9.97], [-1.21, 7.63, 10.59], [-3.87, 5.06, 10.88], [-2.86, 8.4, 11.47], [-0.18, 6.35, 11.89], [-5.25, 3.8, 12.21], [-2.89, 5.79, 12.68], [-3.88, 7.64, 13.22], [-1.18, 5.09, 13.55], [-2.17, 8.34, 14.08], [-4.87, 6.36, 14.61], [-4.87, 8.9, 14.79], [-2.17, 5.79, 15.32], [-1.18, 7.64, 15.86], [-3.88, 5.09, 16.18], [-2.89, 8.34, 16.72], [-0.19, 6.36, 17.24], [-5.26, 3.81, 17.43], [-2.89, 5.79, 17.96], [-3.88, 7.64, 18.49], [-1.18, 5.09, 18.82], [-2.17, 8.34, 19.35], [-4.88, 6.35, 19.84], [-4.88, 8.89, 20.12], [-2.18, 5.84, 20.58], [-1.17, 7.63, 21.13], [-3.84, 5.07, 21.44], [-2.73, 8.5, 22.12], [-0.15, 6.34, 22.46], [-5.16, 3.77, 22.75], [-2.83, 5.87, 23.25], [-3.91, 7.5, 23.86], [-1.14, 5.18, 24.13], [-2.28, 8.52, 24.78], [-5.26, 6.17, 24.97], [-5.04, 8.92, 7.04], [-7.62, 6.23, 7.23], [1.22, 2.55, 7.99], [-6.3, 5.04, 8.15], [2.74, 3.48, 8.85], [0.1, 1.27, 9.11], [0.11, 3.8, 9.64], [-7.36, 5.95, 9.97], [-6.28, 7.63, 10.59], [-8.94, 5.06, 10.88], [2.21, 3.31, 11.47], [-5.24, 6.35, 11.89], [-5.25, 8.89, 12.21], [-7.95, 5.79, 12.68], [1.18, 2.55, 13.22], [-6.24, 5.09, 13.55], [2.89, 3.25, 14.08], [0.19, 1.27, 14.61], [0.19, 3.81, 14.79], [-7.24, 5.79, 15.32], [-6.24, 7.64, 15.86], [-8.95, 5.09, 16.18], [2.17, 3.25, 16.72], [-5.26, 6.36, 17.24], [-5.26, 8.9, 17.43], [-7.95, 5.79, 17.96], [1.18, 2.55, 18.49], [-6.24, 5.09, 18.82], [2.89, 3.25, 19.35], [0.18, 1.26, 19.83], [0.21, 3.81, 20.11], [-7.28, 5.84, 20.59], [-6.26, 7.62, 21.14], [-8.95, 5.1, 21.47], [2.26, 3.36, 22.12], [-5.21, 6.32, 22.38], [-5.18, 8.82, 22.82], [-7.97, 5.95, 23.25], [1.04, 2.56, 23.86], [-6.38, 4.98, 23.83], [2.54, 3.43, 24.98], [-0.08, 1.2, 24.96], [0.03, 3.84, 7.04], [2.51, 6.23, 7.23], [-3.85, 2.55, 7.99], [3.83, 5.04, 8.15], [-2.32, 3.48, 8.85], [0.1, 6.35, 9.11], [-4.95, 3.8, 9.64], [2.77, 5.95, 9.97], [-1.21, 2.54, 10.59], [1.19, 5.06, 10.88], [-2.86, 3.31, 11.47], [-0.18, 1.26, 11.89], [-0.18, 3.8, 12.21], [2.17, 5.79, 12.68], [-3.88, 2.55, 13.22], [3.88, 5.09, 13.55], [-2.17, 3.25, 14.08], [0.19, 6.36, 14.61], [-4.87, 3.81, 14.79], [2.89, 5.79, 15.32], [-1.18, 2.55, 15.86], [1.18, 5.09, 16.18], [-2.89, 3.25, 16.72], [-0.19, 1.27, 17.24], [-0.19, 3.81, 17.43], [2.17, 5.79, 17.96], [-3.88, 2.55, 18.49], [3.88, 5.09, 18.82], [-2.17, 3.25, 19.35], [0.19, 6.35, 19.85], [-4.88, 3.81, 20.09], [2.86, 5.8, 20.59], [-1.16, 2.53, 21.13], [1.19, 5.08, 21.47], [-2.83, 3.27, 21.99], [-0.2, 1.24, 22.41], [-0.23, 3.82, 22.81], [2.17, 5.81, 23.34], [-3.82, 2.47, 23.75], [3.82, 4.87, 24.08], [-2.59, 3.67, 24.77], [0.1, 6.62, 25.2], [1.89, 2.6, 37.91], [-0.46, 3.29, 37.91], [0.21, 0.92, 35.93], [1.89, 2.61, 33.74], [-0.46, 3.3, 33.74], [0.22, 0.91, 31.5], [1.87, 2.62, 29.14], [-0.48, 3.28, 29.38], [0.19, 0.88, 27.17], [-1.15, 5.65, 37.91], [-3.5, 6.35, 37.91], [-2.83, 3.97, 35.93], [-1.15, 5.66, 33.74], [-3.5, 6.35, 33.74], [-2.84, 3.99, 31.49], [-1.14, 5.63, 29.15], [-3.52, 6.32, 29.28], [-2.79, 3.91, 27.05], [-2.16, 1.58, 37.91], [-4.51, 2.28, 37.91], [1.22, 4.99, 35.93], [-2.16, 1.59, 33.74], [-4.51, 2.28, 33.74], [1.22, 5.0, 31.5], [-2.2, 1.57, 29.1], [-4.54, 2.28, 29.36], [1.14, 4.97, 26.9], [-4.19, 8.7, 37.91], [3.59, 4.31, 37.91], [-5.86, 7.02, 35.93], [-4.19, 8.71, 33.74], [3.59, 4.32, 33.74], [-5.86, 7.01, 31.48], [-4.18, 8.67, 29.12], [3.58, 4.31, 29.39], [-6.05, 7.28, 26.87], [-5.2, 4.63, 37.91], [-7.55, 5.33, 37.91], [-1.81, 8.04, 35.93], [-5.2, 4.64, 33.74], [-7.55, 5.34, 33.74], [-1.83, 8.04, 31.47], [-5.23, 4.64, 28.98], [-7.55, 5.33, 29.31], [-1.75, 7.84, 26.95]], "largest_force_eV_per_A": 0.045}, "notes_on_the_results": {"warnings": ["ZrO₂'s bare levels, and so the dipole, are those of its partly filled plane, and may be far from a real surface's. So may the line-up, where the crystals hardly bond."]}, "run_times": ["structure search with the learned potential PET-MAD and D3 (171 atoms): 417 s on 16 vCPUs (AMD EPYC).", "r²SCAN+rVV10 potentials and edges of a bulk crystal in our DFT code (12 atoms): 8 s on 16 vCPUs (Intel Xeon).", "HSE06 band edges of a bulk crystal in our DFT code (12 atoms): 8 s on 16 vCPUs (AMD EPYC).", "r²SCAN+rVV10 relaxation of a slab in our DFT code, 2 runs (126 to 171 atoms): 123 to 1,908 s each on 16 vCPUs (AMD EPYC, Intel Xeon).", "r²SCAN+rVV10 single point of a slab in our DFT code (171 atoms): 299 s on 60 vCPUs (Intel Xeon).", "r²SCAN+rVV10 single point of a slab in our DFT code (126 atoms): 215 s on 16 vCPUs (AMD EPYC).", "r²SCAN+rVV10 relaxation of a slab in our DFT code, 4 runs (45 to 171 atoms): 240 to 7,912 s each on 16 vCPUs (AMD EPYC, Intel Xeon).", "r²SCAN+rVV10 single point of a slab in our DFT code, 2 runs (45 atoms): 194 to 307 s each on 16 vCPUs (AMD EPYC).", "r²SCAN+rVV10 single point of a slab in our DFT code (171 atoms): 1,541 s on 60 vCPUs (Intel Xeon)."]}